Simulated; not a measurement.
{"material": "P-3m1 TiS₂(0001) on R-3 CaPdF₆(01-12)", "family": "junctions of semiconductors and insulators", "design": {"substrate": "CaPdF6", "film": "TiS2", "fit": 1}, "method": "One abrupt interface between two stoichiometric slabs in vacuum, at 0 K, with the film strained to the substrate. Indices are on the axes of each space group's standard setting. Each crystal was relaxed beforehand in r²SCAN+rVV10 in VASP. The learned potential PET-MAD ranked its faces and endings, and with D3 chose the arrangement, and but for magnetic metals and some other magnets set the film's thinning and inner displacements and each slab's far face, which DFT holds as they are. r²SCAN+rVV10 in our DFT code (PAW, 480 eV, dipole correction) relaxed up to 6 Å on each side of the interface, and the same atoms of each slab alone, for up to three pairs of endings. The values are those of the pair with the highest work of separation less the cost of its two cuts, which is the potential's less what the bare slabs gain in DFT. Band edges are those of the unstrained bulk crystals in HSE06, plus any spin–orbit shift from r²SCAN in VASP, lined up by the atoms' potentials in each slab's middle, and followed to the interface along any field there.", "check_against_measurements": {"summary": "The valence offsets were compared with published measurements on 103 pairs, whatever face was measured, and the conduction offsets on 40, many of them derived from measured gaps. They were 0.91 and 0.93 eV off (root mean square). Half of the valence offsets were within 0.38 eV, but 19 missed by over 1 eV, and the worst by 3.9 eV. Sorted afterwards, those with a face that is said to be made neutral by a partly filled plane, or with a warning of a field, did no better than predicting no change, and those with a gap of over 6 eV were about 1.2 eV off. The work and the dipole are unchecked. About a fifth of the library was added after this comparison: most of its magnets, ordered alloys and semimetals, every crystal of over 24 atoms, and those with Pr, Nd or a noble gas.", "properties": {"valence offset": {"bar": "missed, with a mean error in a change of 0.92 eV, against a bar of 0.35 and 1.76 for predicting no change", "least_change_taken_as_resolved": "0.95 eV"}, "conduction offset": {"bar": "missed, with a mean error in a change of 0.70 eV, against a bar of 0.35 and 1.42 for predicting no change", "least_change_taken_as_resolved": "0.95 eV"}}}, "known_limit": "Our DFT code often warns that a k-mesh, which is shifted off Γ, lacks the crystal's symmetry. For 107 bulk crystals with that warning, the HSE06 gaps were within 0.1 eV of VASP's. Its effect on the slabs is untested.", "warnings": ["Nothing tests how far the two crystals would react in time, or whether this interface could be grown. Other faces, endings or oxygen contents can give very different values."], "caution": "Some of these results are doubtful; see the notes after them.", "substrate": {"formula": "CaPdF6", "space_group": "R-3", "lattice_lengths_A": [5.058, 5.058, 14.7], "face": "(01-12)", "cells_in_the_ending": 1, "outer_planes_before_relaxing": "F, F₂ at 1.0 Å, CaPd at 1.7 Å, F₂ at 2.3 Å", "on_the_relaxed_bare_face": "each element's outermost atom lies at a depth of 0.0 Å for F, 1.3 Å for Pd and 1.4 Å for Ca", "hse06_gap_eV": 4.43, "r2scan_rvv10_gap_without_spin_orbit_coupling_eV": 2.65, "spin_orbit_coupling_included": true, "bare_ionisation_energy_eV": 10.05, "bare_electron_affinity_eV": 5.61}, "film": {"formula": "TiS2", "space_group": "P-3m1", "lattice_lengths_A": [3.412, 3.412, 5.724], "face": "(0001)", "cells_in_the_ending": 1, "outer_planes_before_relaxing": "S, Ti at 1.4 Å, S at 2.8 Å", "on_the_relaxed_bare_face": "each element's outermost atom lies at a depth of 0.0 Å for S and 1.4 Å for Ti", "note": "The lattice lengths are the unstrained crystal's, and the bare levels the strained film's.", "hse06_gap_eV": 0.61, "r2scan_rvv10_gap_without_spin_orbit_coupling_eV": 0.12, "spin_orbit_coupling_included": false, "bare_ionisation_energy_eV": 6.16, "bare_electron_affinity_eV": 5.55}, "fit": "6 cells of TiS₂(0001) on 2 of CaPdF₆(01-12), with [1-100] along [01-1-1], in 57.7 Å² and 152 atoms; the film is strained by −1.2% and −3.5% in the plane and +2.4% along its normal", "values": {"valence_offset_eV": 3.61, "conduction_offset_eV": -0.21, "work_of_separation_J_per_m2": 0.25, "shortest_distance_across_A": 2.92, "interface_dipole_eV": -0.27, "alignment": "straddling (type I), with the lower conduction edge in TiS₂ and the higher valence edge in TiS₂"}, "standard_errors": {}, "definitions": {"valence_offset_eV": "The film's valence edge less the substrate's.", "conduction_offset_eV": "The film's conduction edge less the substrate's.", "work_of_separation_J_per_m2": "The energy to part the interface into two relaxed slabs, with the film still strained.", "shortest_distance_across_A": "The shortest distance between an atom of the substrate and one of the film.", "interface_dipole_eV": "How far joining raises the film's levels against the substrate's, from where a common vacuum level puts them."}, "search": ["the learned potential PET-MAD, with D3's dispersion, relaxed 32 placings, and has a work of separation of 0.36 J/m² for this one", "CaPdF₆ ends, before relaxing and in one cell of its face, in F, F₂ at 1.0 Å, CaPd at 1.7 Å, F₂ at 2.3 Å", "TiS₂ ends, before relaxing and in one cell of its face, in S, Ti at 1.4 Å, S at 2.8 Å"], "other_endings": [], "bonding": "shortest distance across 2.92 Å (S–F, the film's atom first); contacts within 1.17 times their covalent radii and 0.7 Å of both atoms' shortest: none", "structure": {"cell_A": [[0.0, 5.704, 0.0], [-10.116, 0.0, 0.0], [0.0, 0.0, 56.0]], "symbols": "F F F Ca Pd F F F F F F Ca Pd F F F F F F Ca Pd F F F F F F Ca Pd F F F F F F Ca Pd F F F F F F Ca Pd F F F F F F Ca Pd F F F F F F Ca Pd F F F F F F Ca Pd F F F F F F Ca Pd F F F S Ti S S Ti S S Ti S S Ti S S Ti S S Ti S S Ti S S Ti S S Ti S S Ti S S Ti S S Ti S S Ti S S Ti S S Ti S S Ti S S Ti S S Ti S S Ti S S Ti S S Ti S S Ti S S Ti S S Ti S", "substrate_atoms": 80, "positions_from_the_learned_potential_A": [[-1.62, 5.68, 7.52], [-4.02, 0.58, 8.54], [-3.2, 3.66, 8.51], [-4.96, 2.44, 9.28], [-2.48, 5.33, 9.15], [-1.78, 1.29, 9.8], [-0.94, 4.36, 9.77], [-3.33, 4.96, 10.87], [-4.17, 2.14, 11.31], [-1.53, 2.76, 12.31], [-0.69, 0.16, 12.36], [-2.53, 4.68, 12.98], [-5.06, 1.83, 12.98], [-4.37, 3.51, 13.59], [-3.51, 0.91, 13.64], [-0.86, 1.52, 14.66], [-1.67, 4.38, 15.06], [-4.07, 4.99, 16.08], [-3.22, 2.39, 16.13], [-5.06, 1.22, 16.74], [-2.53, 4.07, 16.74], [-1.84, 0.04, 17.35], [-0.99, 3.15, 17.4], [-3.38, 3.76, 18.43], [-4.2, 0.92, 18.82], [-1.54, 1.53, 19.84], [-0.69, 4.64, 19.89], [-2.5, 3.46, 20.57], [-5.05, 0.62, 20.48], [-4.38, 2.31, 21.08], [-3.45, 5.45, 21.05], [-0.88, 0.13, 22.13], [-1.66, 2.54, 22.92], [-3.93, 4.02, 23.06], [-3.85, 1.37, 24.01], [-5.44, 5.35, 24.2], [-2.9, 3.02, 24.31], [-1.93, 4.65, 24.7], [-1.78, 1.96, 25.49], [-4.22, 3.66, 25.57], [-6.68, 5.68, 7.52], [-9.08, 0.58, 8.54], [-8.26, 3.66, 8.51], [-10.02, 2.44, 9.28], [-7.54, 5.33, 9.15], [-6.84, 1.29, 9.8], [-6.0, 4.36, 9.77], [-8.38, 4.96, 10.87], [-9.23, 2.14, 11.31], [-6.59, 2.76, 12.31], [-5.75, 0.16, 12.36], [-7.59, 4.68, 12.98], [0.0, 1.83, 12.98], [-9.43, 3.51, 13.59], [-8.57, 0.91, 13.64], [-5.91, 1.52, 14.66], [-6.73, 4.38, 15.06], [-9.13, 4.99, 16.08], [-8.28, 2.39, 16.13], [0.0, 1.22, 16.74], [-7.59, 4.07, 16.74], [-6.9, 0.04, 17.35], [-6.04, 3.15, 17.4], [-8.44, 3.76, 18.43], [-9.26, 0.92, 18.82], [-6.6, 1.53, 19.84], [-5.75, 4.64, 19.89], [-7.57, 3.46, 20.52], [-0.0, 0.6, 20.48], [-9.48, 2.33, 21.04], [-8.57, 5.38, 21.12], [-5.93, 0.36, 22.17], [-6.85, 3.61, 22.95], [-9.32, 4.12, 24.0], [-8.62, 1.45, 23.28], [-0.37, 0.55, 24.23], [-7.92, 2.85, 24.38], [-7.12, 4.26, 25.45], [-6.53, 1.59, 24.86], [-9.07, 1.99, 25.67], [-5.6, 5.58, 48.48], [-3.92, 4.64, 47.03], [-3.92, 0.85, 45.6], [-5.6, 5.62, 42.65], [-3.92, 4.68, 41.21], [-3.92, 0.88, 39.77], [-5.6, 5.62, 36.79], [-3.92, 4.68, 35.35], [-3.92, 0.88, 33.9], [-5.6, 5.67, 30.96], [-3.92, 4.71, 29.51], [-3.92, 0.93, 28.06], [-8.98, 5.58, 48.48], [-7.29, 4.64, 47.03], [-7.29, 0.85, 45.6], [-8.98, 5.62, 42.65], [-7.29, 4.68, 41.21], [-7.29, 0.88, 39.77], [-8.98, 5.62, 36.79], [-7.29, 4.68, 35.35], [-7.29, 0.88, 33.9], [-8.98, 5.66, 30.97], [-7.29, 4.72, 29.53], [-7.3, 0.92, 28.09], [-7.29, 2.73, 48.48], [-5.61, 1.78, 47.03], [-5.6, 3.7, 45.6], [-7.29, 2.77, 42.65], [-5.6, 1.83, 41.21], [-5.6, 3.74, 39.77], [-7.29, 2.77, 36.79], [-5.6, 1.83, 35.35], [-5.6, 3.74, 33.9], [-7.29, 2.81, 30.97], [-5.61, 1.87, 29.5], [-5.62, 3.78, 28.1], [-2.23, 5.58, 48.48], [-0.55, 4.64, 47.03], [-0.55, 0.85, 45.6], [-2.23, 5.62, 42.65], [-0.55, 4.68, 41.21], [-0.55, 0.88, 39.77], [-2.23, 5.62, 36.79], [-0.55, 4.68, 35.35], [-0.55, 0.88, 33.9], [-2.24, 5.67, 30.96], [-0.55, 4.71, 29.53], [-0.54, 0.92, 28.09], [-0.55, 2.73, 48.48], [-8.98, 1.78, 47.03], [-8.98, 3.7, 45.6], [-0.55, 2.77, 42.65], [-8.98, 1.83, 41.21], [-8.98, 3.74, 39.77], [-0.55, 2.77, 36.79], [-8.98, 1.83, 35.35], [-8.98, 3.74, 33.9], [-0.56, 2.8, 30.96], [-8.98, 1.87, 29.52], [-8.98, 3.78, 28.11], [-3.92, 2.73, 48.48], [-2.24, 1.78, 47.03], [-2.23, 3.7, 45.6], [-3.92, 2.77, 42.65], [-2.23, 1.83, 41.21], [-2.23, 3.74, 39.77], [-3.92, 2.77, 36.79], [-2.23, 1.83, 35.35], [-2.23, 3.74, 33.9], [-3.92, 2.81, 30.95], [-2.24, 1.87, 29.5], [-2.23, 3.78, 28.09]], "relaxed_positions_A": [[-1.62, 5.68, 7.52], [-4.02, 0.58, 8.54], [-3.2, 3.66, 8.51], [-4.96, 2.44, 9.28], [-2.48, 5.33, 9.15], [-1.78, 1.29, 9.8], [-0.94, 4.36, 9.77], [-3.33, 4.96, 10.87], [-4.17, 2.14, 11.31], [-1.53, 2.76, 12.31], [-0.69, 0.16, 12.36], [-2.53, 4.68, 12.98], [-5.06, 1.83, 12.98], [-4.37, 3.51, 13.59], [-3.51, 0.91, 13.64], [-0.86, 1.52, 14.66], [-1.67, 4.38, 15.06], [-4.07, 4.99, 16.08], [-3.22, 2.39, 16.13], [-5.06, 1.22, 16.74], [-2.53, 4.07, 16.74], [-1.84, 0.04, 17.35], [-0.99, 3.15, 17.4], [-3.38, 3.76, 18.43], [-4.2, 0.92, 18.82], [-1.54, 1.53, 19.84], [-0.69, 4.64, 19.89], [-2.5, 3.46, 20.61], [-5.05, 0.62, 20.48], [-4.39, 2.31, 21.06], [-3.45, 5.47, 21.04], [-0.86, 0.17, 22.16], [-1.72, 2.62, 22.77], [-4.01, 4.02, 23.03], [-3.86, 1.37, 23.91], [-5.43, 5.36, 24.23], [-2.92, 3.01, 24.23], [-1.97, 4.65, 24.61], [-1.76, 1.97, 25.35], [-4.21, 3.59, 25.53], [-6.68, 5.68, 7.52], [-9.08, 0.58, 8.54], [-8.26, 3.66, 8.51], [-10.02, 2.44, 9.28], [-7.54, 5.33, 9.15], [-6.84, 1.29, 9.8], [-6.0, 4.36, 9.77], [-8.38, 4.96, 10.87], [-9.23, 2.14, 11.31], [-6.59, 2.76, 12.31], [-5.75, 0.16, 12.36], [-7.59, 4.68, 12.98], [0.0, 1.83, 12.98], [-9.43, 3.51, 13.59], [-8.57, 0.91, 13.64], [-5.91, 1.52, 14.66], [-6.73, 4.38, 15.06], [-9.13, 4.99, 16.08], [-8.28, 2.39, 16.13], [0.0, 1.22, 16.74], [-7.59, 4.07, 16.74], [-6.9, 0.04, 17.35], [-6.04, 3.15, 17.4], [-8.44, 3.76, 18.43], [-9.26, 0.92, 18.82], [-6.6, 1.53, 19.84], [-5.75, 4.64, 19.89], [-7.56, 3.46, 20.54], [-0.0, 0.6, 20.49], [-9.47, 2.33, 21.01], [-8.56, 5.39, 21.11], [-5.93, 0.34, 22.16], [-6.87, 3.57, 22.88], [-9.33, 4.08, 23.93], [-8.66, 1.42, 23.26], [-0.32, 0.46, 24.32], [-7.93, 2.82, 24.33], [-7.13, 4.24, 25.36], [-6.53, 1.59, 24.79], [-9.05, 2.0, 25.64], [-5.61, 5.6, 48.45], [-3.92, 4.65, 47.0], [-3.92, 0.86, 45.57], [-5.61, 5.64, 42.61], [-3.92, 4.69, 41.17], [-3.92, 0.9, 39.73], [-5.61, 5.64, 36.75], [-3.92, 4.69, 35.31], [-3.92, 0.9, 33.87], [-5.6, 5.67, 30.94], [-3.92, 4.72, 29.5], [-3.93, 0.93, 28.04], [-8.98, 5.6, 48.45], [-7.29, 4.65, 47.0], [-7.29, 0.86, 45.57], [-8.98, 5.64, 42.61], [-7.29, 4.69, 41.17], [-7.29, 0.9, 39.73], [-8.98, 5.64, 36.75], [-7.29, 4.69, 35.31], [-7.29, 0.9, 33.87], [-8.99, 5.68, 30.95], [-7.29, 4.73, 29.52], [-7.29, 0.93, 28.07], [-7.29, 2.74, 48.45], [-5.61, 1.8, 47.0], [-5.61, 3.71, 45.57], [-7.29, 2.78, 42.61], [-5.61, 1.84, 41.17], [-5.61, 3.75, 39.73], [-7.29, 2.78, 36.75], [-5.61, 1.84, 35.31], [-5.61, 3.75, 33.87], [-7.29, 2.82, 30.94], [-5.61, 1.88, 29.5], [-5.62, 3.79, 28.08], [-2.23, 5.6, 48.45], [-0.55, 4.65, 47.0], [-0.55, 0.86, 45.57], [-2.23, 5.64, 42.61], [-0.55, 4.69, 41.17], [-0.55, 0.9, 39.73], [-2.23, 5.64, 36.75], [-0.55, 4.69, 35.31], [-0.55, 0.9, 33.87], [-2.24, 5.68, 30.93], [-0.55, 4.72, 29.51], [-0.54, 0.93, 28.05], [-0.55, 2.74, 48.45], [-8.98, 1.8, 47.0], [-8.98, 3.71, 45.57], [-0.55, 2.78, 42.61], [-8.98, 1.84, 41.17], [-8.98, 3.75, 39.73], [-0.55, 2.78, 36.75], [-8.98, 1.84, 35.31], [-8.98, 3.75, 33.87], [-0.56, 2.81, 30.93], [-8.97, 1.88, 29.5], [-8.98, 3.8, 28.08], [-3.92, 2.74, 48.45], [-2.24, 1.8, 47.0], [-2.23, 3.71, 45.57], [-3.92, 2.78, 42.61], [-2.23, 1.84, 41.17], [-2.23, 3.75, 39.73], [-3.92, 2.78, 36.75], [-2.23, 1.84, 35.31], [-2.23, 3.75, 33.87], [-3.92, 2.81, 30.93], [-2.24, 1.88, 29.48], [-2.23, 3.79, 28.06]], "largest_force_eV_per_A": 0.033}, "notes_on_the_results": {"warnings": ["The slab of CaPdF₆ carries a field, by which its levels are put 0.14 eV lower at the interface than in its middle. The values are less sure for that.", "In the slab of TiS₂, the elements' potentials have shifted from the bulk's by amounts that differ by 0.27 eV, and their mean places its edges.", "The joined cell has rearranged, moving an atom of F in CaPdF₆ by 1.4 Å, and another search could end elsewhere.", "Alone, the slab of CaPdF₆ has rearranged, moving an atom of F by 1.4 Å, much as in the joined cell. Its bare levels are that slab's, and the work is measured against it."]}, "run_times": ["structure search with the learned potential PET-MAD and D3 (152 atoms): 428 s on 16 vCPUs (AMD EPYC).", "r²SCAN+rVV10 potentials and edges of a bulk crystal in our DFT code, 2 runs (3 to 8 atoms): 9 to 11 s each on 16 vCPUs (Intel Xeon).", "HSE06 band edges of a bulk crystal in our DFT code, 2 runs (3 to 8 atoms): 12 to 24 s each on 16 vCPUs (AMD EPYC, Intel Xeon).", "r²SCAN+rVV10 relaxation of a slab in our DFT code, 3 runs (72 to 152 atoms): 59 to 731 s each on 16 vCPUs (AMD EPYC, Intel Xeon).", "r²SCAN+rVV10 single point of a slab in our DFT code, 3 runs (72 to 152 atoms): 24 to 300 s each on 16 vCPUs (AMD EPYC, Intel Xeon)."]}